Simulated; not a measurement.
{"formula": "Sc8SiTe3", "space_group": "Pm", "property": "magnetic ground state among collinear orders", "method": {"name": "r²SCAN", "program": "dft", "known_error": "On metals with no moment on V to Ni or in an f shell in our tests, it told rightly whether a magnet has a net moment or is an antiferromagnet in 4 of 7, gave moments to 7 of 18 that have no magnetic order, and made weak magnets' moments several times too large. Its competing phases and elements may have used any of our builds. Put on one zero, their energies agreed within 0.13 meV per atom in nine of ten, but about one magnetic run in fifty ended in another state."}, "notes": ["The moments are spins alone, and a site's is that within a sphere whose radius is about 0.4 of its atom's shortest bond.", "A label such as Sc1 counts that element's sites, in the structure's order.", "The values with spin–orbit coupling rest on a further run, with no atom moved and the spins started along c. All the others leave it out."], "caution": "Some of these results are doubtful; see the notes after them.", "structure": {"cell": {"a": 10.639, "b": 3.975, "c": 19.633, "beta": 90.15}, "sites": [["Sc", "1a", 0, 0, 0], ["Sc", "1a", 0, 0, 0.4975], ["Sc", "1a", 0.142, 0, 0.2681], ["Sc", "1a", 0.2821, 0, 0.6104], ["Sc", "1a", 0.3213, 0, 0.4089], ["Sc", "1a", 0.361, 0, 0.8078], ["Sc", "1a", 0.4214, 0, 0.1669], ["Sc", "1a", 0.5906, 0, 0.6655], ["Sc", "1a", 0.6323, 0, 0.295], ["Sc", "1a", 0.6832, 0, 0.913], ["Sc", "1a", 0.7105, 0, 0.1208], ["Sc", "1a", 0.8586, 0, 0.7687], ["Sc", "1b", 0.0777, 0.5, 0.3778], ["Sc", "1b", 0.1238, 0.5, 0.7527], ["Sc", "1b", 0.1805, 0.5, 0.1358], ["Sc", "1b", 0.2096, 0.5, 0.9274], ["Sc", "1b", 0.3594, 0.5, 0.2768], ["Sc", "1b", 0.5009, 0.5, 0.0501], ["Sc", "1b", 0.5021, 0.5, 0.5436], ["Sc", "1b", 0.6462, 0.5, 0.782], ["Sc", "1b", 0.7906, 0.5, 0.4253], ["Sc", "1b", 0.8194, 0.5, 0.636], ["Sc", "1b", 0.8687, 0.5, 0.2504], ["Sc", "1b", 0.9191, 0.5, 0.8817], ["Si", "1a", 0.101, 0, 0.8517], ["Si", "1a", 0.8974, 0, 0.349], ["Si", "1b", 0.6025, 0.5, 0.1965], ["Te", "1a", 0.0256, 0, 0.6494], ["Te", "1a", 0.2833, 0, 0.0364], ["Te", "1a", 0.7187, 0, 0.5341], ["Te", "1a", 0.975, 0, 0.1498], ["Te", "1b", 0.2158, 0.5, 0.5074], ["Te", "1b", 0.3921, 0.5, 0.6993], ["Te", "1b", 0.4767, 0.5, 0.9], ["Te", "1b", 0.5267, 0.5, 0.3952], ["Te", "1b", 0.7841, 0.5, 0.0126]], "relaxed_in": "r²SCAN", "starting_structure": "a guess, made by putting other elements into another crystal's structure, and relaxing or resizing it with learned potentials"}, "values": {"magnetic_order": "antiferromagnetic", "kind_of_order_is_decided_in_this_method": false, "net_moment_μB_per_formula_unit": 0.0, "site_moments_μB": {"Sc1": [0.15, -0.15], "Sc2": [0.09, -0.09], "Sc4": [0.04, -0.04], "Sc6": [0.18, -0.18], "Sc8": [0.05, -0.05], "Sc9": [0.04, -0.04], "Sc10": [0.06, -0.06], "Sc12": [0.1, -0.1], "Sc13": [0.04, -0.04], "Sc15": [0.06, -0.06], "Sc17": [0.11, -0.11], "Sc18": [0.17, -0.17], "Sc19": [0.17, -0.17], "Sc20": [0.08, -0.08], "Sc23": [0.08, -0.08]}, "with_spin_orbit": {"sizes_of_spin_moments_μB": {"Sc": {"from": 0.0, "to": 0.18}}}, "without_it_on_the_same_k_points": {"sizes_of_spin_moments_μB": {"Sc": {"from": 0.0, "to": 0.18}}}, "list_of_orders": [{"order": "spins opposed in all of the Sc1–Sc1 pairs at 3.98 Å, all of the Sc2–Sc2 pairs at 3.98 Å, half of the Sc18–Sc6 pairs at 5.36 Å, half of the Sc19–Sc6 pairs at 5.76 Å and half of the Sc1–Sc18 pairs at 5.76 Å (0.2 μB on only 3/5 of the Sc)", "energy_meV_per_magnetic_atom": -2.3}, {"order": "spins opposed in all of the Sc1–Sc1 pairs at 3.98 Å and all of the Sc2–Sc2 pairs at 3.98 Å (0.2 μB on only 2/5 of the Sc)", "energy_meV_per_magnetic_atom": -1.6}, {"order": "weak moments (no moment on Sc)", "energy_meV_per_magnetic_atom": 0}]}, "ground_state": {"method": "r²SCAN", "program": "dft", "energy_above_hull_meV_per_atom": 0}, "notes_on_the_results": {"notes": ["By their coarse meshes of k-points, the list's energies can be several meV off.", "The magnetic order is undecided, since the lowest states are too close to rank with confidence. The values are for one of them. Spins are opposed in all of the Sc12–Sc12 pairs at 3.98 Å and in all of the Sc17–Sc17 pairs at 3.98 Å. Only some starts reach its moments, and DFT often gives such a metal moments that the real one lacks, so this one's may not be real.", "This is the lowest state found from ten collinear starts. The list's distances and energies, per magnetic atom, are from rougher runs with fewer k-points, on the structure relaxed from parallel spins. The order that ends lowest has all of Sc1–Sc1 at 3.98 Å, half of Sc18–Sc6 at 5.36 Å, half of Sc19–Sc6 at 5.76 Å and half of Sc1–Sc18 at 5.76 Å opposed. With the full k-points, and relaxed only where that promised a gain, this state lies 2.5 meV per magnetic atom below the state without moments. Relaxing this order promised next to no gain, so its structure is the one to which the parallel start relaxed. The atoms that count as magnetic here are 1/4 of the Sc."]}}